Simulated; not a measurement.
{"formula": "CaPdGa3", "space_group": "Cmcm", "property": "Bader charges", "method": {"name": "r²SCAN, with Bader's analysis of the density", "program": "our DFT code", "known_error": "In our tests on over 100 crystals, our DFT code's and VASP's mean charges of an element differed by 0.01 e in the median, and by about 0.3 e at most, in perchlorates, where our DFT code's match a calculation with all the electrons."}, "notes": ["Sites are numbered by element in the order of the structure's list, and are given only where an element's atoms differ by 0.05 e or more.", "A Bader charge is not an oxidation state: in a salt it's usually smaller, and in an alloy it also counts how the atoms share the space.", "Our own script averages the atoms' charges, and gives any maximum of the density on a bond between two like atoms of a non-metal or metalloid to those atoms.", "Electrons between the atoms, as in an electride, count as an atom's unless the density has a maximum there."], "caution": "The crystal's structure or ground state is in some doubt; see the notes after the results.", "structure": {"cell": {"a": 6.379, "b": 10.257, "c": 5.804}, "sites": [["Ca", "4c", 0, 0.2321, 0.25], ["Pd", "4c", 0, 0.9056, 0.25], ["Ga", "4c", 0, 0.6665, 0.25], ["Ga", "8e", 0.2865, 0, 0]], "relaxed_in": "r²SCAN", "starting_structure": "a guess, made by putting other elements into another crystal's structure, and relaxing or resizing it with learned potentials"}, "values": {"mean_charges_e": {"Ca": 1.41, "Pd": -0.96, "Ga": -0.15}, "charges_of_unlike_sites_e": {"Ga1": -0.37, "Ga2": -0.04}, "mean_basin_volumes_Å3": {"Ca": 14.2, "Pd": 23.2, "Ga": 19.2}}, "ground_state": {"method": "r²SCAN", "program": "our DFT code", "energy_above_hull_meV_per_atom": 0, "magnetic_order": "none"}, "notes_on_the_results": {"notes": ["The remaining notes are on the crystal's structure and ground state.", "Learned potentials relaxed some other structures of this formula and put them higher, and DFT didn't calculate them, so one may still be lower."]}, "run_times": {"this_property": ["Our DFT code, r²SCAN single point with Bader charges (10 atoms, 448 k-points): 40 s on 4 vCPUs (AMD EPYC)."]}}